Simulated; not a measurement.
{"property": "how strain changes a point defect's energies", "host": "silicon", "formula": "Si", "defect": "S on a site of Si paired with an interstitial H", "symbol": "S_Si–H_i", "method": "Plane-wave PAW DFT, in a supercell of 256 sites with one k-point away from Γ, Gaussian smearing of 0.01 eV and no symmetry, at 0 K and without vibrations, dispersion or spin–orbit coupling. Each charge starts from its own lowest site, structure and spin, which a search of many sites, rebonded shapes and random moves had found in r²SCAN and HSE06, without strain and with an older build. HSE06 relaxed the atoms to 0.005 eV/Å without strain, and to 0.01 at each strain of the series. DD-r²SCAN and r²SCAN each moved the atoms again, without strain. Each method has its own lattice and elastic constants, and its cutoff's middle is 510 eV in HSE06, 570 eV in DD-r²SCAN and 570 eV in r²SCAN. DD-r²SCAN is a dielectric-dependent global hybrid on r²SCAN, whose 8.5% of exact exchange is the inverse of r²SCAN's optical permittivity. G₀W₀ gives only the slope of the host's gap, on r²SCAN's orbitals and lattice and among 6×6×6 k-points, and warned that its gap or screening isn't converged. Each relaxed cell was searched for lower electronic states, with an open shell's net spin held. A strained one starts from the unstrained structure and magnetic order, so another form may come lower under strain. Dipoles come from the stress less the perfect supercell's, averaged over the defect's own symmetry. Charged formation energies have Kumagai and Oba's correction, with r²SCAN's static permittivity and its slope in the strain. Their dipoles take the band edge's own slope, in place of the program's estimated offset.", "known_error": "Against measurements, and as a share of their mean size, HSE06 missed the volumes of 12 dopants in Si, Ge, GaAs and diamond by 20% on average, the pressure shifts of 16 levels in Si, Ge, GaAs and InP by 19%, and the traceless dipoles of 6 defects in Si and diamond by 26%, with every clear sign right. Most of those levels' shifts are largely the band's own. No other host was checked, and so no oxide or nitride.", "definitions": "Strain and stress are positive in tension. The conventional cell's a lies along x and its b in the plane of x and y, and tensors are listed as xx, yy, zz, yz, xz and xy. The elastic dipole is minus the formation energy's slope in the strain, with the atoms' chemical potentials fixed. The relaxation volume is that energy's slope in the pressure, where 1 Å³ is 6.24 meV/GPa. It's the crystal's change of volume at a fixed number of sites. An atom's listed neighbours are only its nearest, and may leave out bonds that are over about a tenth longer. A charged defect's values depend on where its electrons go, and have the Fermi level tied to the valence band's top unless they name the conduction band. Where a strain splits either edge, dipoles and slopes take its mean, while the series takes the highest valence state and the lowest conduction one. Under biaxial strain the crystal is a film on the named plane with a free face, and under uniaxial stress a bar along the named direction with free sides, both by linear elasticity. Slopes are for the printed orientation under each equivalent plane or direction. The series takes at each sign the one that lowers the energy most, as if the defect could turn. Each charge is oriented and turned by itself, so the difference of two charges' printed slopes needn't be a level's.", "notes": [], "host_crystal": {"space_group": "Fd-3m", "a_b_c_Å": {"HSE06": [5.439, 5.439, 5.439], "DD-r²SCAN": [5.438, 5.438, 5.438], "r²SCAN": [5.444, 5.444, 5.444]}, "volume_per_atom_Å3": {"HSE06": 20.11, "DD-r²SCAN": 20.1, "r²SCAN": 20.17}, "bulk_modulus_GPa": {"HSE06": 98, "DD-r²SCAN": 99, "r²SCAN": 97}, "elastic_constants_in_HSE06_GPa": {"C11": 169, "C12": 63, "C44": 81}, "band_gap_eV": {"HSE06": 1.14, "DD-r²SCAN": 1.13, "r²SCAN": 0.77}, "gap_under_pressure_meV_per_GPa": {"HSE06": -17.8, "DD-r²SCAN": -17.0, "r²SCAN": -17.7, "G₀W₀": -15.4}, "dipole_to_add_per_unit_charge_for_the_conduction_band_in_HSE06_eV": [-1.7, -1.7, -1.7, 0.0, 0.0, 0.0]}, "states": [{"charge": 1, "net_spin_μB": 0, "structure_in_HSE06": {"point_group_within_0.04_Å": "3m", "in_words": "One H lies between the sites, with 1 Si at 1.52 Å. One S has 3 Si at 2.32 Å, and lies 0.16 Å from a site of Si, which in the perfect crystal has 4 neighbours at a mean 2.35 Å. One Si has 1 H at 1.52 Å and 3 Si at 2.33 Å, and lies 0.75 Å from a site of Si, which in the perfect crystal has 4 neighbours at a mean 2.35 Å.", "nearest_atoms_Å": ["Si 0.34 0.34 0.34", "H 1.21 1.21 1.21", "S -1.55 -1.55 -1.55", "Si -0.14 -2.85 -2.85", "Si -2.85 -0.14 -2.85", "Si -2.85 -2.85 -0.14", "Si 1.32 -1.52 1.32", "Si -1.52 1.32 1.32", "Si 1.32 1.32 -1.52"]}, "Bader_charges_and_volumes_in_HSE06": "H -0.67 e and 6.4 Å³; S -1.33 e and 27.9 Å³; Si +0.43 e and 18.4 Å³", "elastic_dipole_eV": {"HSE06": [3.1, 3.1, 3.1, 2.3, 2.3, 2.3], "DD-r²SCAN": [3.2, 3.2, 3.2, 2.2, 2.2, 2.2], "r²SCAN": [3.2, 3.2, 3.2, 2.2, 2.2, 2.2]}, "relaxation_volume_Å3": {"HSE06": 5.0, "DD-r²SCAN": 5.2, "r²SCAN": 5.4}, "relaxation_volume_with_the_Fermi_level_at_the_conduction_band_Å3": {"HSE06": 2.2, "DD-r²SCAN": 2.5, "r²SCAN": 2.5}, "slopes_of_the_formation_energy": {"meV_per_%_of_biaxial_strain": {"(0 0 1), (0 1 0), (1 0 0)": {"HSE06": -39, "DD-r²SCAN": -41, "r²SCAN": -41}}, "meV_per_%_of_strain_under_uniaxial_stress": {"[1 1 0], [0 1 1], [1 0 1]": {"HSE06": -42, "DD-r²SCAN": -43, "r²SCAN": -43}, "[1 -1 0], [1 0 -1], [0 1 -1]": {"HSE06": 6, "DD-r²SCAN": 5, "r²SCAN": 4}}}}, {"charge": 0, "net_spin_μB": 1, "structure_in_HSE06": {"point_group_within_0.04_Å": "3m", "in_words": "One H lies between the sites, with 1 Si at 1.52 Å. One S has 3 Si at 2.33 to 2.34 Å, and lies 0.19 Å from a site of Si, which in the perfect crystal has 4 neighbours at a mean 2.35 Å. One Si has 1 H at 1.52 Å and 3 Si at 2.33 Å, and lies 0.74 Å from a site of Si, which in the perfect crystal has 4 neighbours at a mean 2.35 Å.", "nearest_atoms_Å": ["S 1.56 1.55 -1.56", "Si -0.34 -0.34 0.34", "H -1.22 -1.22 1.22", "Si 1.52 -1.33 1.33", "Si -1.33 1.52 1.33", "Si -1.33 -1.33 -1.52", "Si 2.85 2.85 -0.10", "Si 2.85 0.10 -2.85", "Si 0.10 2.85 -2.85"]}, "Bader_charges_and_volumes_in_HSE06": "H -0.67 e and 6.4 Å³; S -1.28 e and 27.9 Å³; Si +0.44 e and 18.4 Å³", "elastic_dipole_eV": {"HSE06": [2.4, 2.4, 2.4, -0.6, -0.6, 0.6], "DD-r²SCAN": [2.7, 2.7, 2.7, -0.6, -0.6, 0.6], "r²SCAN": [2.6, 2.6, 2.6, -0.6, -0.6, 0.6]}, "relaxation_volume_Å3": {"HSE06": 4.0, "DD-r²SCAN": 4.4, "r²SCAN": 4.3}, "slopes_of_the_formation_energy": {"meV_per_%_of_biaxial_strain": {"(0 0 1), (0 1 0), (1 0 0)": {"HSE06": -31, "DD-r²SCAN": -35, "r²SCAN": -33}}, "meV_per_%_of_strain_under_uniaxial_stress": {"[1 1 0], [1 0 -1], [0 1 -1]": {"HSE06": -21, "DD-r²SCAN": -22, "r²SCAN": -22}, "[1 -1 0], [0 1 1], [1 0 1]": {"HSE06": -8, "DD-r²SCAN": -10, "r²SCAN": -10}}}}], "levels": [{"transition": "(+1/0)", "above_the_valence_band_eV": {"HSE06": 1.1, "DD-r²SCAN": 1.01, "r²SCAN": 0.76}, "growth_of_its_distance_from_the_valence_band_meV_per_GPa": {"HSE06": -6, "DD-r²SCAN": -5, "r²SCAN": -6}, "growth_of_its_distance_from_the_conduction_band_meV_per_GPa": {"HSE06": -11, "DD-r²SCAN": -12, "r²SCAN": -11}}], "agreement_of_the_methods": "Each of the defect's volumes and slopes has 3 methods. Of the 10 that aren't close to zero, they agree on every sign, and their range is a median 8% of the largest size. They agree on the order of the charges' volumes.", "series_in_HSE06": {"hydrostatic_pressure": {"volume_change_%": [-1.5, 0.0, 1.5], "pressure_GPa": [1.52, 0.0, -1.42], "band_gap_eV": [1.109, 1.136, 1.162], "charge_+1": {"change_in_formation_energy_meV": [45, 0, -47], "the_same_at_the_conduction_band_meV": [18, 0, -21], "mean_distance_from_H_to_its_1_nearest_Si_Å": [1.519, 1.518, 1.518], "mean_distance_from_S_to_its_3_nearest_Si_Å": [2.309, 2.319, 2.331]}, "charge_0": {"change_in_formation_energy_meV": [34, 0, -39], "mean_distance_from_H_to_its_1_nearest_Si_Å": [1.523, 1.521, 1.52], "mean_distance_from_S_to_its_3_nearest_Si_Å": [2.324, 2.336, 2.349]}, "(+1/0)_above_the_valence_band_eV": [1.087, 1.098, 1.106]}, "biaxial_strain_on_(0 0 1)_unless_another_is_named": {"strain_%": [-2.0, -1.0, 0.0, 1.0, 2.0], "stress_GPa": [-3.92, -1.9, 0.0, 1.8, 3.49], "volume_change_per_unit_strain": 1.26, "band_gap_eV": [0.89, 1.015, 1.136, 0.965, 0.8], "rise_of_the_valence_top_beyond_its_mean_slope_meV": [97, 46, 0, 86, 169], "what_spin–orbit_coupling_would_add_to_that_rise_meV": [0, 0, 0, -14, -15], "charge_+1": {"change_in_formation_energy_meV": [154, 80, 0, 42, 74], "the_same_at_the_conduction_band_meV": [-92, -41, 0, -129, -262], "mean_distance_from_H_to_its_1_nearest_Si_Å": [1.52, 1.519, 1.518, 1.518, 1.517], "mean_distance_from_S_to_its_3_nearest_Si_Å": [2.302, 2.311, 2.319, 2.329, 2.338]}, "charge_0": {"change_in_formation_energy_meV": [-16, 6, 0, -59, -154], "mean_distance_from_H_to_its_1_nearest_Si_Å": [1.523, 1.522, 1.521, 1.521, 1.52], "mean_distance_from_S_to_its_3_nearest_Si_Å": [2.315, 2.326, 2.336, 2.344, 2.349]}, "(+1/0)_above_the_valence_band_eV": [0.928, 1.024, 1.098, 0.997, 0.87], "notes": ["At -2%, -1%, +1% and +2%, (+1/0) lies in the conduction band, so the charge 0 isn't stable in the gap there, though the supercell holds it."]}, "uniaxial_stress_along_[1 1 0]_unless_another_is_named": {"strain_%": [-1.0, 0.0, 1.0], "stress_GPa": [-1.76, 0.0, 1.7], "volume_change_per_unit_strain": 0.59, "band_gap_eV": [1.027, 1.136, 1.048], "rise_of_the_valence_top_beyond_its_mean_slope_meV": [74, 0, 40], "what_spin–orbit_coupling_would_add_to_that_rise_meV": [-13, 0, -5], "charge_+1": {"direction": ["[1 -1 0]", null, "[1 1 0]"], "change_in_formation_energy_meV": [66, 0, -6], "the_same_at_the_conduction_band_meV": [-43, 0, -94], "mean_distance_from_H_to_its_1_nearest_Si_Å": [1.518, 1.518, 1.518], "mean_distance_from_S_to_its_3_nearest_Si_Å": [2.313, 2.319, 2.321]}, "charge_0": {"direction": ["[1 -1 0]", null, "[1 1 0]"], "change_in_formation_energy_meV": [-12, 0, -26], "mean_distance_from_H_to_its_1_nearest_Si_Å": [1.521, 1.521, 1.521], "mean_distance_from_S_to_its_3_nearest_Si_Å": [2.33, 2.336, 2.338]}, "(+1/0)_above_the_valence_band_eV": [1.02, 1.098, 1.077], "notes": ["At +1%, (+1/0) lies in the conduction band, so the charge 0 isn't stable in the gap there, though the supercell holds it."]}}, "run_times": ["HSE06 relaxation and search for lower states of the perfect supercell, in the DFT code (256 atoms): 48 s on one H200.", "HSE06 relaxation and search for lower states, in the DFT code, 2 runs (257 atoms): 51 to 64 s each on one H100.", "HSE06 relaxations and searches for lower states under strain of the perfect supercell, in the DFT code, 4 runs (256 atoms): 83 to 147 s each on one H200.", "HSE06 relaxations and searches for lower states under strain, in the DFT code, 2 runs (257 atoms): 383 to 428 s each on one H100.", "DD-r²SCAN relaxation and search for lower states of the perfect supercell, in the DFT code (256 atoms): 62 s on one H200.", "DD-r²SCAN relaxation and search for lower states, in the DFT code, 2 runs (257 atoms): 65 to 86 s each on one H100.", "r²SCAN relaxation and search for lower states of the perfect supercell, in the DFT code (256 atoms): 229 s on 16 vCPUs (AMD EPYC).", "r²SCAN relaxation and search for lower states, in the DFT code, 2 runs (257 atoms): 432 to 451 s each on 16 vCPUs (AMD EPYC, Intel Xeon)."]}